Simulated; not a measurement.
{"series": "Pairs of Si on a site of Zr with a defect on a site of Zr in monoclinic ZrO2, at the charge 0", "what_changes": "the partner", "about": "These values are gathered from the members' own records, and the series may have further members that aren't given here. A pair of members is compared in the methods that have both. The methods disagree on it if two put it in opposite orders, each by more than any stated margin, and it's otherwise too close to tell if one is within that margin. Signs are counted likewise. A percentage is null where the mean size is within the margin. Agreement between methods doesn't show that they're right.", "quantities": [{"quantity": "the relaxation volume, in Å³", "methods_and_checks": ["Plane-wave PAW DFT, from supercells' stresses, with each method on its own lattice. Against measurements, and as a share of their mean size, HSE06 missed the volumes of 12 dopants in Si, Ge, GaAs and diamond by 20% on average, the pressure shifts of 16 levels in Si, Ge, GaAs and InP by 19%, and the traceless dipoles of 6 defects in Si and diamond by 26%, with every clear sign right. Most of those levels' shifts are largely the band's own. No other host was checked, and so no oxide or nitride."], "members": [{"member": "Ge on a site of Zr", "HSE06": -3.2, "DD-r²SCAN": -1.0, "r²SCAN": -0.7}, {"member": "Nb on a site of Zr", "HSE06": -1.8, "DD-r²SCAN": 0.5, "r²SCAN": 0.4}, {"member": "Si on a site of Zr", "HSE06": -7.6, "DD-r²SCAN": -6.7, "r²SCAN": -6.6}, {"member": "Ti on a site of Zr", "HSE06": -3.1, "DD-r²SCAN": -2.3, "r²SCAN": -2.2}], "agreement": {"margin": 0.7, "all methods": {"on_each_member's_sign": {"agree": 2, "disagree": 0, "too_close_to_tell": 2}, "on_each_pair's_order": {"agree": 5, "disagree": 0, "too_close_to_tell": 1}}, "DD-r²SCAN against HSE06": {"on_each_member's_sign": {"agree": 3, "disagree": 0, "too_close_to_tell": 1}, "on_each_pair's_order": {"agree": 5, "disagree": 0, "too_close_to_tell": 1}, "mean_difference": 1.55, "mean_absolute_difference_as_percent_of_the_mean_size": 39.5, "mean_absolute_difference_in_changes_between_members_as_percent_of_their_mean_size": 33.1}, "r²SCAN against HSE06": {"on_each_member's_sign": {"agree": 2, "disagree": 0, "too_close_to_tell": 2}, "on_each_pair's_order": {"agree": 5, "disagree": 0, "too_close_to_tell": 1}, "mean_difference": 1.65, "mean_absolute_difference_as_percent_of_the_mean_size": 42.0, "mean_absolute_difference_in_changes_between_members_as_percent_of_their_mean_size": 34.3}}}]}